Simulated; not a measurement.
{"series": "The slip by 1/2[1 -1 0] on (1 1 1), in the shuffle set in zinc-blende BN, by biaxial strain", "what_changes": "the biaxial strain", "about": "These values are gathered from the members' own records, and the series may have further members that aren't given here. A pair of members is compared in the methods that have both. The methods disagree on it if two put it in opposite orders, each by more than any stated margin, and it's otherwise too close to tell if one is within that margin. Signs are counted likewise. A percentage is null where the mean size is within the margin. Agreement between methods doesn't show that they're right.", "quantities": [{"quantity": "the highest energy on the straight path, in mJ/m²", "methods_and_checks": [{"for": ["−2% of biaxial strain", "+2% of biaxial strain"], "about": "r²SCAN relaxed a member in the DFT code, with plane waves and PAW, and any other functional is a single point on that structure, scaled to its own volume but for HSE06 and TASK. The strain lies in the fault's plane, and the crystal is free along the normal. The energy of slip hasn't been checked against measurements. The effect of strain or of carriers hasn't been checked against measurements."}, {"for": ["none"], "about": "r²SCAN relaxed a member in the DFT code, with plane waves and PAW, and any other functional is a single point on that structure, scaled to its own volume but for HSE06 and TASK. The energy of slip hasn't been checked against measurements."}], "members": [{"member": "−2% of biaxial strain", "r2SCAN": 7531.0, "HSE06": 7802.0, "PBEsol": 7142.0, "LDA": 7405.0}, {"member": "none", "r2SCAN": 7524.0, "HSE06": 7792.0, "PBEsol": 7115.0, "LDA": 7367.0}, {"member": "+2% of biaxial strain", "r2SCAN": 7535.0, "HSE06": 7799.0, "PBEsol": 7107.0, "LDA": 7348.0}], "agreement": {"margin": 5.0, "all methods": {"on_each_member's_sign": {"agree": 3, "disagree": 0}, "on_each_pair's_order": {"agree": 1, "disagree": 1, "too_close_to_tell": 1}}, "HSE06 against r2SCAN": {"on_each_member's_sign": {"agree": 3, "disagree": 0}, "on_each_pair's_order": {"agree": 2, "disagree": 0, "too_close_to_tell": 1}, "mean_difference": 268.0, "mean_absolute_difference_as_percent_of_the_mean_size": 3.6, "mean_absolute_difference_in_changes_between_members_as_percent_of_their_mean_size": 63.6}, "PBEsol against r2SCAN": {"on_each_member's_sign": {"agree": 3, "disagree": 0}, "on_each_pair's_order": {"agree": 1, "disagree": 1, "too_close_to_tell": 1}, "mean_difference": -409.0, "mean_absolute_difference_as_percent_of_the_mean_size": 5.4, "mean_absolute_difference_in_changes_between_members_as_percent_of_their_mean_size": 354.5}, "LDA against r2SCAN": {"on_each_member's_sign": {"agree": 3, "disagree": 0}, "on_each_pair's_order": {"agree": 1, "disagree": 1, "too_close_to_tell": 1}, "mean_difference": -157.0, "mean_absolute_difference_as_percent_of_the_mean_size": 2.1, "mean_absolute_difference_in_changes_between_members_as_percent_of_their_mean_size": 554.5}}}, {"quantity": "the highest energy on the path that relaxes sideways, in mJ/m²", "methods_and_checks": [{"for": ["−2% of biaxial strain", "+2% of biaxial strain"], "about": "r²SCAN relaxed a member in the DFT code, with plane waves and PAW, and any other functional is a single point on that structure, scaled to its own volume but for HSE06 and TASK. The strain lies in the fault's plane, and the crystal is free along the normal. The energy of slip hasn't been checked against measurements. The effect of strain or of carriers hasn't been checked against measurements."}, {"for": ["none"], "about": "r²SCAN relaxed a member in the DFT code, with plane waves and PAW, and any other functional is a single point on that structure, scaled to its own volume but for HSE06 and TASK. The energy of slip hasn't been checked against measurements."}], "members": [{"member": "−2% of biaxial strain", "r2SCAN": 7009.0, "HSE06": 7247.0, "PBEsol": 6600.0, "LDA": 6838.0}, {"member": "none", "r2SCAN": 7031.0, "HSE06": 7268.0, "PBEsol": 6608.0, "LDA": 6836.0}, {"member": "+2% of biaxial strain", "r2SCAN": 7065.0, "HSE06": 7299.0, "PBEsol": 6627.0, "LDA": 6847.0}], "agreement": {"margin": 5.0, "all methods": {"on_each_member's_sign": {"agree": 3, "disagree": 0}, "on_each_pair's_order": {"agree": 2, "disagree": 0, "too_close_to_tell": 1}}, "HSE06 against r2SCAN": {"on_each_member's_sign": {"agree": 3, "disagree": 0}, "on_each_pair's_order": {"agree": 3, "disagree": 0}, "mean_difference": 236.0, "mean_absolute_difference_as_percent_of_the_mean_size": 3.4, "mean_absolute_difference_in_changes_between_members_as_percent_of_their_mean_size": 7.1}, "PBEsol against r2SCAN": {"on_each_member's_sign": {"agree": 3, "disagree": 0}, "on_each_pair's_order": {"agree": 3, "disagree": 0}, "mean_difference": -423.0, "mean_absolute_difference_as_percent_of_the_mean_size": 6.0, "mean_absolute_difference_in_changes_between_members_as_percent_of_their_mean_size": 51.8}, "LDA against r2SCAN": {"on_each_member's_sign": {"agree": 3, "disagree": 0}, "on_each_pair's_order": {"agree": 2, "disagree": 0, "too_close_to_tell": 1}, "mean_difference": -195.0, "mean_absolute_difference_as_percent_of_the_mean_size": 2.8, "mean_absolute_difference_in_changes_between_members_as_percent_of_their_mean_size": 83.9}}}]}